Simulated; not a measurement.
{"series": "Pairs of a vacancy of Al with a defect on a site of O in θ-Al2O3, at the charge 0", "what_changes": "the partner", "about": "These values are gathered from the members' own records, and the series may have further members that aren't given here. A pair of members is compared in the methods that have both. The methods disagree on it if two put it in opposite orders, each by more than any stated margin, and it's otherwise too close to tell if one is within that margin. Signs are counted likewise. A percentage is null where the mean size is within the margin. Agreement between methods doesn't show that they're right.", "quantities": [{"quantity": "the relaxation volume, in Å³", "methods_and_checks": ["Plane-wave PAW DFT, from supercells' stresses, with each method on its own lattice. Against measurements, and as a share of their mean size, HSE06 missed the volumes of 12 dopants in Si, Ge, GaAs and diamond by 20% on average, the pressure shifts of 16 levels in Si, Ge, GaAs and InP by 19%, and the traceless dipoles of 6 defects in Si and diamond by 26%, with every clear sign right. Most of those levels' shifts are largely the band's own. No other host was checked, and so no oxide or nitride."], "members": [{"member": "F on a site of O", "HSE06": -1.2, "DD-r²SCAN": -1.4, "r²SCAN": -2.1}, {"member": "N on a site of O", "HSE06": 2.5, "DD-r²SCAN": 2.5, "r²SCAN": 2.2}, {"member": "a vacancy of O", "HSE06": -3.3, "DD-r²SCAN": -3.4, "r²SCAN": -3.7}], "agreement": {"margin": 0.7, "all methods": {"on_each_member's_sign": {"agree": 3, "disagree": 0}, "on_each_pair's_order": {"agree": 3, "disagree": 0}}, "DD-r²SCAN against HSE06": {"on_each_member's_sign": {"agree": 3, "disagree": 0}, "on_each_pair's_order": {"agree": 3, "disagree": 0}, "mean_difference": -0.1, "mean_absolute_difference_as_percent_of_the_mean_size": 4.3, "mean_absolute_difference_in_changes_between_members_as_percent_of_their_mean_size": 3.4}, "r²SCAN against HSE06": {"on_each_member's_sign": {"agree": 3, "disagree": 0}, "on_each_pair's_order": {"agree": 3, "disagree": 0}, "mean_difference": -0.533, "mean_absolute_difference_as_percent_of_the_mean_size": 22.9, "mean_absolute_difference_in_changes_between_members_as_percent_of_their_mean_size": 10.3}}}]}